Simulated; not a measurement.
{"series": "Ordered monolayers: R–SO₃H → RSO₃* + H*; bare rutile GeO₂(110); 2.80 molecules per nm²", "what_changes": "the tail", "about": "These values are gathered from the members' own records, and the series may have further members that aren't given here. A pair of members is compared in the methods that have both. The methods disagree on it if two put it in opposite orders, each by more than any stated margin, and it's otherwise too close to tell if one is within that margin. Signs are counted likewise. A percentage is null where the mean size is within the margin. Agreement between methods doesn't show that they're right.", "quantities": [{"quantity": "the energy of the equation, per molecule, in eV", "methods_and_checks": ["Plane-wave PAW DFT in VASP 6.6.1, at 0 K with no vibrations. rev-vdW-DF2 relaxed the structures, and r²SCAN+rVV10, optB88-vdW and BEEF-vdW are single points on those. These calculations missed our marks against measured monolayers, as their changes of work function are off by 69 to 87%, mostly too negative, and their energies are unchecked. A second, harder search of 55 random layers found a packing over 0.1 eV lower for 3 of them, by up to 0.3 eV (16%). It moved their changes of work function, which depend strongly on the packing, by about 0.14 eV (12%) on average, and by up to 1.6 eV."], "members": [{"member": "R = phenyl", "rev-vdW-DF2": -2.55, "r²SCAN+rVV10": -3.0, "optB88-vdW": -2.81, "BEEF-vdW": -2.0}, {"member": "R = octyl", "rev-vdW-DF2": -2.87, "r²SCAN+rVV10": -3.3, "optB88-vdW": -3.26, "BEEF-vdW": -2.3}, {"member": "R = 1H,1H,2H,2H-perfluorodecyl", "rev-vdW-DF2": -2.96, "r²SCAN+rVV10": -3.55, "optB88-vdW": -3.57, "BEEF-vdW": -2.67}, {"member": "R = dodecyl", "rev-vdW-DF2": -3.18, "r²SCAN+rVV10": -3.6, "optB88-vdW": -3.69, "BEEF-vdW": -2.62}, {"member": "R = octadecyl", "rev-vdW-DF2": -3.66, "r²SCAN+rVV10": -4.1, "optB88-vdW": -4.38, "BEEF-vdW": -3.0}], "agreement": {"margin": 0.1, "all methods": {"on_each_member's_sign": {"agree": 5, "disagree": 0}, "on_each_pair's_order": {"agree": 8, "disagree": 0, "too_close_to_tell": 2}}, "r²SCAN+rVV10 against rev-vdW-DF2": {"on_each_member's_sign": {"agree": 5, "disagree": 0}, "on_each_pair's_order": {"agree": 8, "disagree": 0, "too_close_to_tell": 2}, "mean_difference": -0.466, "mean_absolute_difference_as_percent_of_the_mean_size": 15.3, "mean_absolute_difference_in_changes_between_members_as_percent_of_their_mean_size": 14.2}, "optB88-vdW against rev-vdW-DF2": {"on_each_member's_sign": {"agree": 5, "disagree": 0}, "on_each_pair's_order": {"agree": 9, "disagree": 0, "too_close_to_tell": 1}, "mean_difference": -0.498, "mean_absolute_difference_as_percent_of_the_mean_size": 16.4, "mean_absolute_difference_in_changes_between_members_as_percent_of_their_mean_size": 45.1}, "BEEF-vdW against rev-vdW-DF2": {"on_each_member's_sign": {"agree": 5, "disagree": 0}, "on_each_pair's_order": {"agree": 8, "disagree": 0, "too_close_to_tell": 2}, "mean_difference": 0.526, "mean_absolute_difference_as_percent_of_the_mean_size": 17.3, "mean_absolute_difference_in_changes_between_members_as_percent_of_their_mean_size": 30.0}}}, {"quantity": "the change of work function, in eV", "methods_and_checks": ["Plane-wave PAW DFT in VASP 6.6.1, at 0 K with no vibrations. rev-vdW-DF2 relaxed the structures, and r²SCAN+rVV10, optB88-vdW and BEEF-vdW are single points on those. These calculations missed our marks against measured monolayers, as their changes of work function are off by 69 to 87%, mostly too negative, and their energies are unchecked. A second, harder search of 55 random layers found a packing over 0.1 eV lower for 3 of them, by up to 0.3 eV (16%). It moved their changes of work function, which depend strongly on the packing, by about 0.14 eV (12%) on average, and by up to 1.6 eV."], "members": [{"member": "R = phenyl", "rev-vdW-DF2": -2.41, "r²SCAN+rVV10": -2.47, "optB88-vdW": -2.42, "BEEF-vdW": -2.36}, {"member": "R = octyl", "rev-vdW-DF2": -1.87, "r²SCAN+rVV10": -1.92, "optB88-vdW": -1.87, "BEEF-vdW": -1.82}, {"member": "R = 1H,1H,2H,2H-perfluorodecyl", "rev-vdW-DF2": -0.98, "r²SCAN+rVV10": -1.02, "optB88-vdW": -0.97, "BEEF-vdW": -0.91}, {"member": "R = dodecyl", "rev-vdW-DF2": -2.14, "r²SCAN+rVV10": -2.19, "optB88-vdW": -2.13, "BEEF-vdW": -2.08}, {"member": "R = octadecyl", "rev-vdW-DF2": -1.91, "r²SCAN+rVV10": -1.96, "optB88-vdW": -1.91, "BEEF-vdW": -1.85}], "agreement": {"margin": 0.3, "all methods": {"on_each_member's_sign": {"agree": 5, "disagree": 0}, "on_each_pair's_order": {"agree": 6, "disagree": 0, "too_close_to_tell": 4}}, "r²SCAN+rVV10 against rev-vdW-DF2": {"on_each_member's_sign": {"agree": 5, "disagree": 0}, "on_each_pair's_order": {"agree": 6, "disagree": 0, "too_close_to_tell": 4}, "mean_difference": -0.05, "mean_absolute_difference_as_percent_of_the_mean_size": 2.7, "mean_absolute_difference_in_changes_between_members_as_percent_of_their_mean_size": 1.3}, "optB88-vdW against rev-vdW-DF2": {"on_each_member's_sign": {"agree": 5, "disagree": 0}, "on_each_pair's_order": {"agree": 6, "disagree": 0, "too_close_to_tell": 4}, "mean_difference": 0.002, "mean_absolute_difference_as_percent_of_the_mean_size": 0.3, "mean_absolute_difference_in_changes_between_members_as_percent_of_their_mean_size": 1.6}, "BEEF-vdW against rev-vdW-DF2": {"on_each_member's_sign": {"agree": 5, "disagree": 0}, "on_each_pair's_order": {"agree": 6, "disagree": 0, "too_close_to_tell": 4}, "mean_difference": 0.058, "mean_absolute_difference_as_percent_of_the_mean_size": 3.1, "mean_absolute_difference_in_changes_between_members_as_percent_of_their_mean_size": 1.6}}}]}